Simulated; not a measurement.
{"reaction": "MoCp2 + NH3 → MoH(NH2)Cp2", "what": "Oxidative addition in the gas: the metal inserts into the N–H bond of NH3.", "abbreviations": {"Cp": "cyclopentadienyl, C5H5"}, "about": "One reaction of two uncharged molecules in the gas. The first is a precursor for atomic layer or chemical vapour deposition, a fragment of one or the product of its earlier exchanges, and the other a co-reactant, etchant, by-product or radical that it may meet. Such reactions run where doses overlap, and are only analogues of those on a surface. The reaction was listed by rule, so the same pair may react faster in another way, and its molecules may never have been made. Each is taken as a monomer, though some, such as BH3 and many of Al's, dimerise. Formulas show which atoms are joined, and no multiple bonds.", "method": {"program": "PySCF 2.15.1, in Gaussian basis sets with density fitting. Elements beyond Kr have scalar-relativistic core potentials, and lighter ones no relativity.", "search": "The learned potential OrbMol-v2 searched each molecule's shapes, conformers and spins. It sought the path from random guesses with the bonds half made, and by drawing the free molecules together, and followed each saddle down on both sides. Isomers of one complex are taken to interconvert freely.", "structures": "The lowest few forms of each molecule and the lowest path's saddles were relaxed in ωB97X-D3(BJ), in def2-TZVP with def2-SVP on C and H. So were that path's intermediates, and the reactants' complex and the deepest one where the potential binds them by over 34 kJ/mol, in one whole spin. That functional also gave the harmonic vibrations (by finite differences), the dipoles, the Mayer bond orders and the Hirshfeld charges, whose free atoms are spherical, spin-restricted Hartree–Fock ones.", "energies": "Single points on those structures in def2-TZVPD, with no counterpoise correction. ωB97M-V is the main method, and each molecule has the spin that is lowest in it. Open shells are unrestricted, and so is a singlet saddle, pair's complex or molecule with a partly filled d shell, where ωB97X-D3(BJ) finds that lower. Those states were tested for stability only in that functional, from which the others start. The d⁰ molecules of Cr, Ru and Os were tested too, unless a doubt says otherwise, but are taken as open shells only where all four functionals prefer that by 8 kJ/mol or more, since exact exchange favours it. Other singlet molecules are restricted and untested. r²SCAN has no exact exchange, and usually puts barriers too low. Spin–orbit coupling is left out, but for the levels of free O, OH and halogen atoms, which are from separate first-order PBE0 runs in our DFT code.", "thermal_terms": "Ideal gases at 1 bar, of rigid rotors with unscaled harmonic vibrations, each in one conformer. The entropy of modes under about 100 cm⁻¹ is damped by Grimme's formula. All the methods share these terms.", "rates": "Transition-state theory from the free reactants over each saddle, with Eckart's tunnelling. That is in series with their meeting, as hard spheres 5 Å across, and with the products' parting, by detailed balance with such a meeting (or for a single product, with its falling apart at kT/h). They're forward rates, in the limit of high pressure, with any complex in a steady state. An error of 10 kJ/mol changes one eightfold at 300 °C. The shared entropies' error can be tenfold too, and isn't in the spread."}, "known_errors": ["Against measurements on small molecules, ωB97M-V missed three of our five marks. Its reaction enthalpies are off by 7 kJ/mol on average (8%) in 27 cases with no transition metal, which passed, and by 20 (24%) in 14 with one, which missed. Its 16 rates of abstraction are off threefold on average, which passed. Its 12 other rates are off twentyfold, and their changes between like cases by 106%, which missed. The worst are its only two of transition metals: Ti(NMe2)4 with NH3 is ten million times too slow, for no known reason, and Fe(CO)4 with H2, which changes spin, 20,000 times too fast. Its 20 activation energies are off by 7 kJ/mol (42%), which missed. In that order CCSD(T), which lacks that Ti case, is off by 6%, 16%, elevenfold, eightfold and 21%. Four more cases have no calculated rate. Nearly all the rates are of silanes and germanes, and none is of Mo, W, Ru, Rh or Ir, nor of an exchange between centres, a silylation, an addition to an oxo or a transfer of O.", "In 47 random cases with a rate, most of them small, a separate search from other random starts gave one over ten times higher in 1 (2%), by 300,000 times, and over ten times lower in 2.", "DFT refines only the potential's lowest saddle for a stage, unless that fails. "], "molecules": {"MoCp2": {"spin": "triplet", "other_spins_over_it_kJ_mol": {"singlet, as one determinant that mixes spins (⟨S²⟩ is 0.99 in ωB97M-V), so the pure spin's gap can be twice this": {"ωB97M-V": 22.6, "PW6B95-D3(BJ)": 20.4, "PBE0-D3(BJ)": 22.7, "r²SCAN-D4": 25.3}}, "charges_e": ["Mo +0.36"], "dipole_D": 0.05, "symmetry_number": 10}, "NH3": {"spin": "singlet", "reacting_bonds": ["N–H 1.01 Å, order 1.00"], "charges_e": ["N -0.33"], "dipole_D": 1.7, "symmetry_number": 3}, "MoH(NH2)Cp2": {"spin": "singlet", "reacting_bonds": ["Mo–N 2.08 Å, order 0.96", "Mo–H 1.66 Å, order 0.82"], "charges_e": ["Mo +0.47"], "dipole_D": 2.04, "symmetry_number": 1}}, "the_parted_bond_in_the_product": "N–H 2.37 Å, order 0.00", "reaction_enthalpy_at_298_K_kJ_mol": {"ωB97M-V": -28.6, "PW6B95-D3(BJ)": -40.1, "PBE0-D3(BJ)": -34.7, "r²SCAN-D4": -52.8, "range": "24.2 kJ/mol, 62% of their mean size", "signs": "agree"}, "of_which_zero_point_kJ_mol": 9.6, "reaction_entropy_at_298_K_J_mol_K": -165.7, "ωB97M-V_reaction_free_energy_at_1_bar_kJ_mol": {"100 °C": 32.7, "200 °C": 48.3, "300 °C": 63.5, "400 °C": 78.5}, "paths": [{"whole_spin": "singlet", "tries": 208, "path": "The lowest found. A lower one may exist.", "stages": [{"saddle_between": "the reactants' complex and the product, by descents on the potential, whose saddle is like this one", "imaginary_mode_cm-1": "1240i", "enthalpy_over_the_free_reactants_at_298_K_kJ_mol": {"ωB97M-V": 74.7, "PW6B95-D3(BJ)": 59.4, "PBE0-D3(BJ)": 62.5, "r²SCAN-D4": 46.6, "range": "28.1 kJ/mol, 46% of their mean size", "signs": "agree"}, "of_which_zero_point_kJ_mol": 3.4, "entropy_at_298_K_J_mol_K": -169.6, "parting": ["N–H 1.45 Å, order 0.38"], "forming": ["Mo–N 2.24 Å, order 0.46", "Mo–H 1.72 Å, order 0.51"], "charge_on_the_first_reactants_atoms_e": 0.15, "structure_Å": "Mo 0.00 0.00 0.00; C -0.31 1.31 -1.77; H -0.72 0.95 -2.71; C -1.08 1.84 -0.67; H -2.16 1.96 -0.63; C -0.15 2.26 0.32; H -0.40 2.74 1.27; C 1.16 1.99 -0.17; H 2.09 2.15 0.37; C 1.09 1.41 -1.46; H 1.92 1.14 -2.10; C -1.88 -1.20 -0.16; H -2.88 -0.77 -0.17; C -1.19 -1.68 1.00; H -1.56 -1.66 2.02; C 0.05 -2.24 0.55; H 0.83 -2.65 1.19; C 0.15 -2.13 -0.86; H 0.96 -2.51 -1.48; C -1.05 -1.48 -1.30; H -1.31 -1.28 -2.33; N 1.49 -0.11 1.66; H 0.09 0.27 1.70; H 1.83 0.73 2.11; H 1.41 -0.82 2.38"}]}, {"whole_spin": "triplet", "tries": 160, "path": "The lowest found. A lower one may exist.", "stages": [{"saddle_between": "the reactants' complex and the product, by descents on the potential, whose saddle is like this one", "imaginary_mode_cm-1": "1297i", "enthalpy_over_the_free_reactants_at_298_K_kJ_mol": {"ωB97M-V": 155.2, "PW6B95-D3(BJ)": 147.7, "PBE0-D3(BJ)": 147.5, "r²SCAN-D4": 126.3, "range": "28.9 kJ/mol, 20% of their mean size", "signs": "agree"}, "of_which_zero_point_kJ_mol": -2.4, "entropy_at_298_K_J_mol_K": -134.2, "parting": ["N–H 1.42 Å, order 0.40"], "forming": ["Mo–N 2.11 Å, order 0.51", "Mo–H 1.73 Å, order 0.55"], "charge_on_the_first_reactants_atoms_e": 0.08, "spin_on_them": 1.76, "structure_Å": "Mo 0.00 0.00 0.00; C -1.59 -1.81 1.13; H -2.33 -1.60 1.90; C -1.83 -1.89 -0.25; H -2.80 -1.75 -0.74; C -0.58 -2.11 -0.92; H -0.46 -2.32 -1.99; C 0.42 -2.24 0.08; H 1.46 -2.52 -0.08; C -0.18 -1.97 1.35; H 0.32 -2.02 2.31; C 0.07 2.28 -0.07; H 1.04 2.76 -0.20; C -0.52 1.93 1.18; H -0.10 2.14 2.17; C -1.80 1.37 0.90; H -2.51 1.00 1.65; C -1.97 1.32 -0.49; H -2.84 0.91 -1.02; C -0.81 1.87 -1.12; H -0.67 2.04 -2.18; N 2.08 0.08 -0.34; H 2.66 -0.72 -0.57; H 2.57 0.93 -0.58; H 1.08 0.02 -1.35"}]}], "rates": {"whole_spin": "singlet", "°C": [100, 200, 300, 400], "log10_rate_constant_cm3_per_molecule_and_s": {"ωB97M-V": [-25.1, -22.8, -21.2, -20.1], "PW6B95-D3(BJ)": [-23.0, -21.1, -19.9, -18.9], "PBE0-D3(BJ)": [-23.4, -21.5, -20.1, -19.1], "r²SCAN-D4": [-21.2, -19.7, -18.7, -17.9], "range": [3.9, 3.1, 2.5, 2.2]}, "ωB97M-V_log10_chance_per_collision": [-15.9, -13.6, -12.1, -10.9], "ωB97M-V_limited_at_300_°C_by": "a saddle", "ωB97M-V_tunnelling_factor_at_the_highest_saddle": [3.1, 1.9, 1.6, 1.4]}, "doubts": ["A single product has to lose its energy in collisions, so at a reactor's low pressure the rate can be far lower, or the product may fall apart in another way.", "Some of these results are doubtful; see the notes after them."], "notes_on_the_results": {"doubts": ["The rate is the singlet path's, which the reactants in their lowest spins can reach only by a change of spin. That crossing wasn't calculated, and can make it far slower.", "The triplet path, which the reactants enter with no crossing, gives a log10 rate constant of -26.9 at 300 °C in ωB97M-V, which is what would remain if they never crossed on the way in."]}, "run_times": ["search over shapes, conformers and spins, with the learned potential OrbMol-v2, 2 runs (4 to 21 atoms): 12 to 271 s each on 4 vCPUs (AMD EPYC).", "ωB97X-D3(BJ) relaxations and vibrations, and single points in four functionals, in PySCF, 2 runs (21 to 25 atoms): 4,448 to 5,452 s each on 8 vCPUs (AMD EPYC).", "ωB97X-D3(BJ) relaxations and vibrations, and single points in four functionals, in PySCF (4 atoms): 16 s on 4 vCPUs (AMD EPYC).", "search over shapes, conformers and spins, with the learned potential OrbMol-v2 (25 atoms): 219 s on 16 vCPUs (AMD EPYC).", "search for a reaction's path, with the learned potential OrbMol-v2, 4 runs (25 atoms): 616 to 1,277 s each on 16 vCPUs (AMD EPYC, Intel Xeon).", "ωB97X-D3(BJ) saddle search and vibrations, and single points in four functionals, in PySCF, 2 runs (25 atoms): 2,514 to 4,499 s each on 8 vCPUs (AMD EPYC, Intel Xeon)."]}